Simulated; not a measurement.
{"material": "I-42d ZnSnSb₂(101) on Cmcm CaSO₄(100)", "family": "junctions of semiconductors and insulators", "design": {"substrate": "CaSO4", "film": "ZnSnSb2", "fit": 1}, "method": "One abrupt interface between two stoichiometric slabs in vacuum, at 0 K, with the film strained to the substrate. Indices are on the axes of each space group's standard setting. Each crystal was relaxed beforehand in r²SCAN+rVV10 in VASP. The learned potential PET-MAD ranked its faces and endings, and with D3 chose the arrangement, and but for magnetic metals and some other magnets set the film's thinning and inner displacements and each slab's far face, which DFT holds as they are. r²SCAN+rVV10 in our DFT code (PAW, 480 eV, dipole correction) relaxed up to 6 Å on each side of the interface, and the same atoms of each slab alone, for up to three pairs of endings. The values are those of the pair with the highest work of separation less the cost of its two cuts, which is the potential's less what the bare slabs gain in DFT. Band edges are those of the unstrained bulk crystals in HSE06, plus any spin–orbit shift from r²SCAN in VASP, lined up by the atoms' potentials in each slab's middle, and followed to the interface along any field there.", "check_against_measurements": {"summary": "The valence offsets were compared with published measurements on 103 pairs, whatever face was measured, and the conduction offsets on 40, many of them derived from measured gaps. They were 0.91 and 0.93 eV off (root mean square). Half of the valence offsets were within 0.38 eV, but 19 missed by over 1 eV, and the worst by 3.9 eV. Sorted afterwards, those with a face that is said to be made neutral by a partly filled plane, or with a warning of a field, did no better than predicting no change, and those with a gap of over 6 eV were about 1.2 eV off. The work and the dipole are unchecked. About a fifth of the library was added after this comparison: most of its magnets, ordered alloys and semimetals, every crystal of over 24 atoms, and those with Pr, Nd or a noble gas.", "properties": {"valence offset": {"bar": "missed, with a mean error in a change of 0.92 eV, against a bar of 0.35 and 1.76 for predicting no change", "least_change_taken_as_resolved": "0.95 eV"}, "conduction offset": {"bar": "missed, with a mean error in a change of 0.70 eV, against a bar of 0.35 and 1.42 for predicting no change", "least_change_taken_as_resolved": "0.95 eV"}}}, "known_limit": "Our DFT code often warns that a k-mesh, which is shifted off Γ, lacks the crystal's symmetry. For 107 bulk crystals with that warning, the HSE06 gaps were within 0.1 eV of VASP's. Its effect on the slabs is untested.", "warnings": ["Nothing tests how far the two crystals would react in time, or whether this interface could be grown. Other faces, endings or oxygen contents can give very different values."], "caution": "Some of these results are doubtful; see the notes after them.", "substrate": {"formula": "CaSO4", "space_group": "Cmcm", "lattice_lengths_A": [6.945, 6.18, 6.971], "face": "(100)", "cells_in_the_ending": 1, "outer_planes_before_relaxing": "O₂, Ca₂S₂O₄ at 1.2 Å, O₂ at 2.4 Å", "on_the_relaxed_bare_face": "each element's outermost atom lies at a depth of 0.0 Å for O, 1.1 Å for S and 1.2 Å for Ca", "hse06_gap_eV": 8.22, "r2scan_rvv10_gap_without_spin_orbit_coupling_eV": 6.95, "spin_orbit_coupling_included": false, "bare_ionisation_energy_eV": 8.82, "bare_electron_affinity_eV": 0.61}, "film": {"formula": "ZnSnSb2", "space_group": "I-42d", "lattice_lengths_A": [6.287, 6.287, 12.616], "face": "(101)", "cells_in_the_ending": 2, "outer_planes_before_relaxing": "Sb, Zn₂ at 0.7 Å, Sb₂ at 1.3 Å, Sn₂ at 2.1 Å", "on_the_relaxed_bare_face": "each element's outermost atom lies at a depth of 0.0 Å for Sb, 1.0 Å for Zn and 1.8 Å for Sn", "note": "The lattice lengths are the unstrained crystal's, and the bare levels the strained film's.", "hse06_gap_eV": 0.36, "r2scan_rvv10_gap_without_spin_orbit_coupling_eV": 0.23, "spin_orbit_coupling_included": true, "bare_ionisation_energy_eV": 4.28, "bare_electron_affinity_eV": 3.92}, "fit": "2 cells of ZnSnSb₂(101) on 2 of CaSO₄(100), with [010] along [010], in 86.2 Å² and 208 atoms; the film is strained by −1.1% and −1.7% in the plane and +1.3% along its normal", "values": {"valence_offset_eV": 4.58, "conduction_offset_eV": -3.27, "work_of_separation_J_per_m2": 0.31, "shortest_distance_across_A": 2.17, "interface_dipole_eV": 0.04, "alignment": "straddling (type I), with the lower conduction edge in ZnSnSb₂ and the higher valence edge in ZnSnSb₂"}, "standard_errors": {}, "definitions": {"valence_offset_eV": "The film's valence edge less the substrate's.", "conduction_offset_eV": "The film's conduction edge less the substrate's.", "work_of_separation_J_per_m2": "The energy to part the interface into two relaxed slabs, with the film still strained.", "shortest_distance_across_A": "The shortest distance between an atom of the substrate and one of the film.", "interface_dipole_eV": "How far joining raises the film's levels against the substrate's, from where a common vacuum level puts them."}, "search": ["the learned potential PET-MAD, with D3's dispersion, relaxed 32 placings of 2 pairs of endings, and has a work of separation of 0.40 J/m² for this one", "CaSO₄ ends, before relaxing and in one cell of its face, in O₂, Ca₂S₂O₄ at 1.2 Å, O₂ at 2.4 Å", "ZnSnSb₂(101) is made neutral by a partly filled outer plane, and ends, before relaxing and in 2 cells of its face, in Sb, Zn₂ at 0.7 Å, Sb₂ at 1.3 Å, Sn₂ at 2.1 Å"], "other_endings": ["in the same DFT with ZnSnSb₂ ending in Zn, Sb at 0.7 Å, Zn at 1.4 Å, Sb₂ at 2.0 Å, which ranks 0.03 J/m² behind: valence offset +4.30 eV, conduction offset −3.56 eV, dipole −0.05 eV and work of separation 0.25 J/m², with a bare ionisation energy of 4.48 eV for ZnSnSb₂ and Zn–O nearest across (its joined cell's furthest atom, of Zn, moved 1.23 Å; less sure, for a rearranged joined cell and a rearranged bare slab)"], "bonding": "shortest distance across 2.17 Å (Zn–O, the film's atom first); contacts within 1.17 times their covalent radii and 0.7 Å of both atoms' shortest: Zn–O 1.2 per nm² at 2.17 Å, Sb–Ca 2.3 per nm² at 3.30–3.56 Å", "structure": {"cell_A": [[6.18, 0.0, 0.0], [0.0, 13.942, 0.0], [0.0, 0.0, 57.6]], "symbols": "O O Ca Ca S S O O O O O O O O Ca Ca S S O O O O O O O O Ca Ca S S O O O O O O O O Ca Ca S S O O O O O O O O Ca Ca S S O O O O O O O O Ca Ca S S O O O O O O O O Ca Ca S S O O O O O O O O Ca Ca S S O O O O O O O O Ca Ca S S O O O O O O O O Ca Ca S S O O O O O O O O Ca Ca S S O O O O O O O O Ca Ca S S O O O O O O Sb Zn Zn Sb Sb Sn Sn Sb Sb Sn Sn Sb Sb Zn Zn Sb Sb Zn Zn Sb Sb Sn Sn Sb Sb Sn Sn Sb Sb Zn Zn Sb Sb Zn Zn Sb Sb Sn Sn Sb Sb Sn Sn Sb Sb Zn Zn Sb Sb Zn Zn Sb Sb Sn Sn Sb Sb Sn Sn Sb Sb Zn Zn Sb", "substrate_atoms": 144, "positions_from_the_learned_potential_A": [[0.05, 5.23, 7.03], [6.13, 1.75, 7.03], [4.07, 1.74, 8.28], [2.11, 5.23, 8.28], [0.93, 1.75, 8.1], [5.25, 5.23, 8.1], [4.33, 4.06, 8.04], [1.85, 2.92, 8.04], [1.85, 0.57, 8.04], [4.33, 6.4, 8.05], [0.19, 1.74, 9.39], [6.0, 5.23, 9.39], [3.03, 5.23, 10.48], [3.15, 1.74, 10.48], [0.92, 1.74, 11.66], [5.26, 5.23, 11.66], [4.03, 1.74, 11.68], [2.15, 5.23, 11.68], [1.27, 4.05, 11.66], [4.91, 2.93, 11.66], [4.91, 0.56, 11.67], [1.27, 6.41, 11.67], [3.16, 1.74, 12.87], [3.02, 5.23, 12.87], [6.11, 5.23, 13.96], [0.07, 1.74, 13.96], [4.01, 1.74, 15.15], [2.17, 5.23, 15.15], [0.94, 1.74, 15.15], [5.24, 5.23, 15.15], [4.36, 4.05, 15.15], [1.82, 2.92, 15.15], [1.82, 0.56, 15.15], [4.36, 6.41, 15.15], [0.07, 1.74, 16.34], [6.11, 5.23, 16.34], [3.02, 5.23, 17.44], [3.16, 1.74, 17.44], [0.92, 1.74, 18.62], [5.26, 5.23, 18.62], [4.03, 1.74, 18.62], [2.15, 5.23, 18.62], [1.27, 4.05, 18.62], [4.91, 2.92, 18.62], [4.91, 0.56, 18.62], [1.27, 6.41, 18.62], [3.16, 1.74, 19.81], [3.02, 5.23, 19.81], [6.11, 5.23, 20.91], [0.07, 1.74, 20.91], [3.97, 1.74, 22.08], [2.16, 5.23, 22.04], [0.9, 1.74, 22.12], [5.23, 5.2, 22.09], [4.34, 4.02, 22.04], [1.8, 2.92, 22.17], [1.79, 0.56, 22.18], [4.36, 6.39, 22.13], [6.17, 1.75, 23.3], [6.11, 5.14, 23.28], [3.02, 5.04, 24.28], [3.28, 1.76, 24.58], [0.97, 1.77, 25.43], [5.26, 5.28, 25.46], [4.08, 1.76, 25.82], [2.21, 5.23, 25.51], [1.28, 4.08, 25.71], [4.95, 2.94, 25.91], [4.98, 0.59, 25.89], [1.33, 6.42, 25.36], [3.08, 1.73, 26.94], [3.14, 5.37, 26.63], [0.05, 12.2, 7.03], [6.13, 8.72, 7.03], [4.07, 8.72, 8.28], [2.11, 12.2, 8.28], [0.93, 8.72, 8.1], [5.25, 12.2, 8.1], [4.33, 11.03, 8.04], [1.85, 9.89, 8.04], [1.85, 7.55, 8.04], [4.33, 13.37, 8.05], [0.19, 8.72, 9.39], [6.0, 12.2, 9.39], [3.03, 12.2, 10.48], [3.15, 8.71, 10.48], [0.92, 8.71, 11.66], [5.26, 12.2, 11.66], [4.03, 8.71, 11.68], [2.15, 12.2, 11.68], [1.27, 11.02, 11.66], [4.91, 9.9, 11.66], [4.91, 7.53, 11.67], [1.27, 13.38, 11.67], [3.16, 8.71, 12.87], [3.02, 12.2, 12.87], [6.11, 12.2, 13.96], [0.07, 8.71, 13.96], [4.01, 8.71, 15.15], [2.17, 12.2, 15.15], [0.94, 8.71, 15.15], [5.24, 12.2, 15.15], [4.36, 11.02, 15.15], [1.82, 9.89, 15.15], [1.82, 7.53, 15.15], [4.36, 13.38, 15.15], [0.07, 8.71, 16.34], [6.11, 12.2, 16.34], [3.02, 12.2, 17.44], [3.16, 8.71, 17.44], [0.92, 8.71, 18.62], [5.26, 12.2, 18.62], [4.03, 8.71, 18.62], [2.15, 12.2, 18.62], [1.27, 11.02, 18.62], [4.91, 9.89, 18.62], [4.91, 7.53, 18.62], [1.27, 13.38, 18.62], [3.16, 8.71, 19.81], [3.02, 12.2, 19.81], [6.11, 12.2, 20.91], [0.07, 8.71, 20.91], [4.0, 8.71, 22.08], [2.18, 12.19, 22.09], [0.93, 8.72, 22.1], [5.25, 12.21, 22.11], [4.36, 11.02, 22.13], [1.82, 9.9, 22.12], [1.81, 7.53, 22.13], [4.36, 13.39, 22.12], [0.03, 8.73, 23.29], [6.13, 12.22, 23.3], [2.92, 12.26, 24.42], [3.25, 8.78, 24.38], [0.98, 8.75, 25.44], [5.2, 12.19, 25.55], [4.02, 8.74, 25.66], [2.15, 12.25, 25.69], [1.24, 11.07, 25.73], [4.94, 9.91, 25.75], [4.94, 7.57, 25.66], [1.23, 13.42, 25.75], [3.05, 8.7, 26.75], [3.11, 12.26, 26.79], [3.23, 11.85, 50.57], [3.81, 9.41, 49.57], [6.12, 2.66, 49.26], [2.61, 7.02, 49.68], [5.31, 13.84, 49.53], [4.36, 4.77, 48.8], [1.19, 12.03, 48.59], [5.77, 9.8, 47.9], [2.3, 2.92, 47.93], [1.21, 7.59, 47.28], [4.02, 0.78, 47.14], [5.63, 5.57, 46.37], [2.61, 12.5, 46.23], [1.02, 3.59, 45.74], [4.24, 10.46, 45.83], [2.76, 8.43, 45.06], [5.85, 1.46, 45.06], [4.15, 6.34, 44.35], [1.06, 13.31, 44.35], [2.59, 4.32, 43.79], [5.68, 11.29, 43.79], [4.16, 2.16, 42.92], [1.07, 9.13, 42.92], [5.51, 7.04, 42.21], [2.42, 0.07, 42.21], [1.06, 4.95, 41.5], [4.15, 11.92, 41.5], [5.68, 2.79, 40.64], [2.59, 9.76, 40.64], [1.06, 0.77, 40.08], [4.15, 7.74, 40.08], [2.76, 5.65, 39.36], [5.85, 12.62, 39.36], [4.15, 3.56, 38.65], [1.06, 10.54, 38.65], [2.59, 1.55, 38.09], [5.68, 8.52, 38.09], [4.16, 13.33, 37.22], [1.07, 6.36, 37.22], [5.51, 4.27, 36.52], [2.42, 11.24, 36.52], [1.06, 2.18, 35.8], [4.15, 9.15, 35.8], [5.68, 0.01, 34.94], [2.59, 6.99, 34.94], [1.06, 11.94, 34.38], [4.15, 4.97, 34.38], [2.74, 2.87, 33.65], [5.86, 9.89, 33.64], [4.12, 0.75, 32.93], [1.15, 7.84, 32.92], [2.54, 12.72, 32.34], [5.73, 5.77, 32.56], [4.36, 10.76, 31.38], [0.9, 3.54, 31.6], [5.37, 1.4, 30.72], [2.74, 8.51, 30.92], [1.35, 13.57, 29.88], [4.27, 6.24, 30.25], [5.89, 11.3, 28.98], [2.25, 4.43, 29.32], [0.89, 8.89, 29.16], [3.2, 1.53, 29.0], [0.2, 6.38, 28.38]], "relaxed_positions_A": [[0.05, 5.23, 7.03], [6.13, 1.75, 7.03], [4.07, 1.74, 8.28], [2.11, 5.23, 8.28], [0.93, 1.75, 8.1], [5.25, 5.23, 8.1], [4.33, 4.06, 8.04], [1.85, 2.92, 8.04], [1.85, 0.57, 8.04], [4.33, 6.4, 8.05], [0.19, 1.74, 9.39], [6.0, 5.23, 9.39], [3.03, 5.23, 10.48], [3.15, 1.74, 10.48], [0.92, 1.74, 11.66], [5.26, 5.23, 11.66], [4.03, 1.74, 11.68], [2.15, 5.23, 11.68], [1.27, 4.05, 11.66], [4.91, 2.93, 11.66], [4.91, 0.56, 11.67], [1.27, 6.41, 11.67], [3.16, 1.74, 12.87], [3.02, 5.23, 12.87], [6.11, 5.23, 13.96], [0.07, 1.74, 13.96], [4.01, 1.74, 15.15], [2.17, 5.23, 15.15], [0.94, 1.74, 15.15], [5.24, 5.23, 15.15], [4.36, 4.05, 15.15], [1.82, 2.92, 15.15], [1.82, 0.56, 15.15], [4.36, 6.41, 15.15], [0.07, 1.74, 16.34], [6.11, 5.23, 16.34], [3.02, 5.23, 17.44], [3.16, 1.74, 17.44], [0.92, 1.74, 18.62], [5.26, 5.23, 18.62], [4.03, 1.74, 18.62], [2.15, 5.23, 18.62], [1.27, 4.05, 18.62], [4.91, 2.92, 18.62], [4.91, 0.56, 18.62], [1.27, 6.41, 18.62], [3.16, 1.74, 19.81], [3.02, 5.23, 19.81], [6.11, 5.23, 20.91], [0.07, 1.74, 20.91], [3.99, 1.74, 22.13], [2.15, 5.23, 22.07], [0.92, 1.74, 22.11], [5.22, 5.19, 22.08], [4.33, 4.02, 22.02], [1.81, 2.92, 22.14], [1.81, 0.56, 22.15], [4.35, 6.39, 22.11], [6.21, 1.75, 23.3], [6.09, 5.14, 23.28], [3.03, 5.02, 24.26], [3.28, 1.75, 24.53], [0.98, 1.76, 25.51], [5.27, 5.25, 25.51], [4.07, 1.74, 25.78], [2.22, 5.23, 25.49], [1.29, 4.07, 25.67], [4.96, 2.92, 25.86], [4.97, 0.57, 25.84], [1.34, 6.41, 25.31], [3.08, 1.72, 26.89], [3.14, 5.36, 26.61], [0.05, 12.2, 7.03], [6.13, 8.72, 7.03], [4.07, 8.72, 8.28], [2.11, 12.2, 8.28], [0.93, 8.72, 8.1], [5.25, 12.2, 8.1], [4.33, 11.03, 8.04], [1.85, 9.89, 8.04], [1.85, 7.55, 8.04], [4.33, 13.37, 8.05], [0.19, 8.72, 9.39], [6.0, 12.2, 9.39], [3.03, 12.2, 10.48], [3.15, 8.71, 10.48], [0.92, 8.71, 11.66], [5.26, 12.2, 11.66], [4.03, 8.71, 11.68], [2.15, 12.2, 11.68], [1.27, 11.02, 11.66], [4.91, 9.9, 11.66], [4.91, 7.53, 11.67], [1.27, 13.38, 11.67], [3.16, 8.71, 12.87], [3.02, 12.2, 12.87], [6.11, 12.2, 13.96], [0.07, 8.71, 13.96], [4.01, 8.71, 15.15], [2.17, 12.2, 15.15], [0.94, 8.71, 15.15], [5.24, 12.2, 15.15], [4.36, 11.02, 15.15], [1.82, 9.89, 15.15], [1.82, 7.53, 15.15], [4.36, 13.38, 15.15], [0.07, 8.71, 16.34], [6.11, 12.2, 16.34], [3.02, 12.2, 17.44], [3.16, 8.71, 17.44], [0.92, 8.71, 18.62], [5.26, 12.2, 18.62], [4.03, 8.71, 18.62], [2.15, 12.2, 18.62], [1.27, 11.02, 18.62], [4.91, 9.89, 18.62], [4.91, 7.53, 18.62], [1.27, 13.38, 18.62], [3.16, 8.71, 19.81], [3.02, 12.2, 19.81], [6.11, 12.2, 20.91], [0.07, 8.71, 20.91], [4.02, 8.71, 22.11], [2.17, 12.19, 22.12], [0.94, 8.72, 22.09], [5.24, 12.2, 22.11], [4.35, 11.02, 22.11], [1.84, 9.9, 22.08], [1.82, 7.53, 22.11], [4.35, 13.39, 22.1], [0.07, 8.73, 23.29], [6.11, 12.21, 23.3], [2.93, 12.25, 24.4], [3.22, 8.79, 24.35], [0.96, 8.71, 25.5], [5.21, 12.17, 25.61], [4.01, 8.72, 25.61], [2.15, 12.22, 25.67], [1.24, 11.04, 25.69], [4.93, 9.88, 25.71], [4.93, 7.54, 25.56], [1.23, 13.39, 25.72], [3.06, 8.66, 26.72], [3.1, 12.23, 26.77], [3.19, 11.87, 50.59], [3.77, 9.43, 49.59], [6.09, 2.68, 49.28], [2.58, 7.04, 49.7], [5.27, 13.86, 49.55], [4.32, 4.79, 48.82], [1.16, 12.05, 48.61], [5.73, 9.81, 47.92], [2.26, 2.94, 47.95], [1.18, 7.6, 47.3], [3.98, 0.8, 47.17], [5.6, 5.58, 46.39], [2.58, 12.52, 46.25], [0.98, 3.61, 45.77], [4.21, 10.48, 45.85], [2.73, 8.45, 45.09], [5.82, 1.47, 45.09], [4.12, 6.36, 44.37], [1.03, 13.33, 44.37], [2.56, 4.34, 43.81], [5.65, 11.31, 43.81], [4.12, 2.18, 42.95], [1.03, 9.15, 42.95], [5.47, 7.06, 42.24], [2.38, 0.09, 42.24], [1.03, 4.97, 41.52], [4.12, 11.94, 41.52], [5.65, 2.81, 40.66], [2.56, 9.78, 40.66], [1.03, 0.79, 40.1], [4.12, 7.76, 40.1], [2.73, 5.67, 39.39], [5.82, 12.64, 39.39], [4.12, 3.58, 38.67], [1.03, 10.55, 38.67], [2.56, 1.57, 38.11], [5.65, 8.54, 38.11], [4.12, 13.35, 37.25], [1.03, 6.38, 37.25], [5.47, 4.29, 36.54], [2.38, 11.26, 36.54], [1.03, 2.2, 35.82], [4.12, 9.17, 35.82], [5.65, 0.03, 34.96], [2.56, 7.01, 34.96], [1.03, 11.96, 34.4], [4.12, 4.99, 34.4], [2.73, 2.86, 33.67], [5.84, 9.89, 33.66], [4.11, 0.74, 32.94], [1.15, 7.86, 32.93], [2.5, 12.74, 32.34], [5.7, 5.8, 32.58], [4.34, 10.78, 31.41], [0.85, 3.55, 31.67], [5.34, 1.43, 30.7], [2.73, 8.53, 30.9], [1.33, 13.6, 29.88], [4.23, 6.24, 30.26], [5.86, 11.3, 29.01], [2.18, 4.43, 29.36], [0.84, 8.91, 29.21], [3.14, 1.6, 29.06], [0.18, 6.41, 28.41]], "largest_force_eV_per_A": 0.146}, "notes_on_the_results": {"warnings": ["ZnSnSb₂'s bare levels, and so the dipole, are those of its partly filled plane, and may be far from a real surface's. So may the line-up, where the crystals hardly bond.", "r²SCAN all but closes ZnSnSb₂'s gap, so its edges are less sure.", "The joined cell has rearranged, moving an atom of Zn in ZnSnSb₂ by 1.2 Å, and another search could end elsewhere.", "Alone, the slab of ZnSnSb₂ has rearranged, moving an atom of Zn by 1.5 Å, much as in the joined cell. Its bare levels are that slab's, and the work is measured against it."]}, "run_times": ["structure search with the learned potential PET-MAD and D3 (208 atoms): 876 s on 16 vCPUs (AMD EPYC).", "r²SCAN+rVV10 potentials and edges of a bulk crystal in our DFT code, 2 runs (8 to 12 atoms): 5 to 10 s each on 16 vCPUs (AMD EPYC).", "HSE06 band edges of a bulk crystal in our DFT code, 2 runs (8 to 12 atoms): 8 to 34 s each on 16 vCPUs (AMD EPYC, Intel Xeon).", "r²SCAN+rVV10 relaxation of a slab in our DFT code, 5 runs (64 to 208 atoms): 76 to 2,924 s each on 16 vCPUs (AMD EPYC, Intel Xeon).", "r²SCAN+rVV10 single point of a slab in our DFT code, 5 runs (64 to 208 atoms): 34 to 441 s each on 16 vCPUs (AMD EPYC, Intel Xeon)."]}